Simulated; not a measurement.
{"formula": "La2CuScS5", "space_group": "Pnma", "property": "band gap", "method": {"name": "HSE06, without phonons or spin–orbit coupling, but for the values that name the coupling", "program": "dft", "known_error": "In our tests on 80 compounds of Cu or Ag, HSE06 missed the measured gap by 0.35 eV on average, and was usually too narrow."}, "values": {"band_gap_eV": 1.35, "gap_type": "direct", "valence_top_at": "Γ", "conduction_bottom_at": "Γ", "least_direct_gap_eV": 1.35, "band_gap_with_spin_orbit_eV": 1.35}, "structure": {"cell": {"a": 11.513, "b": 3.917, "c": 16.993}, "sites": [["La", "4c", 0.0177, 0.25, 0.1784], ["La", "4c", 0.3669, 0.25, 0.0938], ["Cu", "4c", 0.4149, 0.25, 0.4995], ["Sc", "4c", 0.3057, 0.25, 0.8629], ["S", "4c", 0.0111, 0.25, 0.6943], ["S", "4c", 0.1038, 0.25, 0.9275], ["S", "4c", 0.117, 0.25, 0.4602], ["S", "4c", 0.2565, 0.25, 0.2764], ["S", "4c", 0.3169, 0.25, 0.615]], "relaxed_in": "r²SCAN", "starting_structure": "a guess, made by putting other elements into another crystal's structure, and relaxing or resizing it with learned potentials"}, "ground_state": {"method": "r²SCAN", "program": "dft", "energy_above_hull_meV_per_atom": 0, "band_gap_eV": 0.72, "magnetic_order": "none"}, "notes_on_the_results": {"notes": ["Spin–orbit coupling doesn't change the gap in r²SCAN on this structure, and so is taken not to change HSE06's."]}, "run_times": {"this_property": ["HSE06 single point with band energies (36 atoms, 12 k-points, bands at 2 k-points): 49 s on 32 vCPUs (AMD EPYC).", "r²SCAN+SOC single point with band energies (36 atoms, 24 k-points, with a search for the band edges over many further k-points): 75 s on 16 vCPUs (AMD EPYC).", "Together these used 46 vCPU-minutes.", "Of these, the runs added for a study of the band edges with spin–orbit coupling (methods run: r²SCAN+SOC) used 20 vCPU-minutes.", "A calculation may also rest on runs that weren't added for it."]}}